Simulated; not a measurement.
{"reaction": "MoO2Cl2 + SiF4 → MoO2ClF + SiClF3", "what": "Exchange of ligands in the gas: Cl on Mo changes places with F on the Si of SiF4.", "about": "One reaction of two uncharged molecules in the gas. The first is a precursor for atomic layer or chemical vapour deposition, a fragment of one or the product of its earlier exchanges, and the other a co-reactant, etchant, by-product or radical that it may meet. Such reactions run where doses overlap, and are only analogues of those on a surface. The reaction was listed by rule, so the same pair may react faster in another way, and its molecules may never have been made. Each is taken as a monomer, though some, such as BH3 and many of Al's, dimerise. Formulas show which atoms are joined, and no multiple bonds.", "method": {"program": "PySCF 2.15.1, in Gaussian basis sets with density fitting. Elements beyond Kr have scalar-relativistic core potentials, and lighter ones no relativity.", "search": "The learned potential OrbMol-v2 searched each molecule's shapes, conformers and spins. It sought the path from random guesses with the bonds half made, and by drawing the free molecules together, and followed each saddle down on both sides. Isomers of one complex are taken to interconvert freely.", "structures": "The lowest few forms of each molecule and the lowest path's saddles were relaxed in ωB97X-D3(BJ), in def2-TZVP with def2-SVP on C and H. So were that path's intermediates, and the reactants' complex and the deepest one where the potential binds them by over 34 kJ/mol, in one whole spin. That functional also gave the harmonic vibrations (by finite differences), the dipoles, the Mayer bond orders and the Hirshfeld charges, whose free atoms are spherical, spin-restricted Hartree–Fock ones.", "energies": "Single points on those structures in def2-TZVPD, with no counterpoise correction. ωB97M-V is the main method, and each molecule has the spin that is lowest in it. Open shells are unrestricted, and so is a singlet saddle, pair's complex or molecule with a partly filled d shell, where ωB97X-D3(BJ) finds that lower. Those states were tested for stability only in that functional, from which the others start. The d⁰ molecules of Cr, Ru and Os were tested too, unless a doubt says otherwise, but are taken as open shells only where all four functionals prefer that by 8 kJ/mol or more, since exact exchange favours it. Other singlet molecules are restricted and untested. r²SCAN has no exact exchange, and usually puts barriers too low. Spin–orbit coupling is left out, but for the levels of free O, OH and halogen atoms, which are from separate first-order PBE0 runs in our DFT code.", "CCSD(T)": "On restricted Hartree–Fock orbitals with a frozen core, in def2-TZVPP, plus MP2's change on going to def2-QZVPP. It isn't extrapolated to a complete basis. Transition metals' outer s and p shells, and the d shells of Ga to Br and In to I, are correlated in these valence bases with no counterpoise correction, which overbinds their saddles and complexes (by up to 26 kJ/mol, or 39%, in a few tests in MP2).", "thermal_terms": "Ideal gases at 1 bar, of rigid rotors with unscaled harmonic vibrations, each in one conformer. The entropy of modes under about 100 cm⁻¹ is damped by Grimme's formula. All the methods share these terms.", "rates": "Transition-state theory from the free reactants over each saddle, with Eckart's tunnelling. That is in series with their meeting, as hard spheres 5 Å across, and with the products' parting, by detailed balance with such a meeting (or for a single product, with its falling apart at kT/h). They're forward rates, in the limit of high pressure, with any complex in a steady state. An error of 10 kJ/mol changes one eightfold at 300 °C. The shared entropies' error can be tenfold too, and isn't in the spread."}, "known_errors": ["Against measurements on small molecules, ωB97M-V missed three of our five marks. Its reaction enthalpies are off by 7 kJ/mol on average (8%) in 27 cases with no transition metal, which passed, and by 20 (24%) in 14 with one, which missed. Its 16 rates of abstraction are off threefold on average, which passed. Its 12 other rates are off twentyfold, and their changes between like cases by 106%, which missed. The worst are its only two of transition metals: Ti(NMe2)4 with NH3 is ten million times too slow, for no known reason, and Fe(CO)4 with H2, which changes spin, 20,000 times too fast. Its 20 activation energies are off by 7 kJ/mol (42%), which missed. In that order CCSD(T), which lacks that Ti case, is off by 6%, 16%, elevenfold, eightfold and 21%. Four more cases have no calculated rate. Nearly all the rates are of silanes and germanes, and none is of Mo, W, Ru, Rh or Ir, nor of an exchange between centres, a silylation, an addition to an oxo or a transfer of O.", "In 47 random cases with a rate, most of them small, a separate search from other random starts gave one over ten times higher in 1 (2%), by 300,000 times, and over ten times lower in 2.", "DFT refines only the potential's lowest saddle for a stage, unless that fails. "], "molecules": {"MoO2Cl2": {"spin": "singlet", "reacting_bonds": ["Mo–Cl 2.24 Å, order 1.00"], "charges_e": ["Mo +0.89"], "dipole_D": 1.02, "symmetry_number": 2}, "SiF4": {"spin": "singlet", "reacting_bonds": ["Si–F 1.57 Å, order 1.20"], "charges_e": ["Si +0.69"], "dipole_D": 0.0, "symmetry_number": 12}, "MoO2ClF": {"spin": "singlet", "reacting_bonds": ["Mo–F 1.84 Å, order 0.82"], "charges_e": ["Mo +0.99"], "dipole_D": 0.95, "symmetry_number": 1}, "SiClF3": {"spin": "singlet", "reacting_bonds": ["Si–Cl 2.00 Å, order 1.28"], "charges_e": ["Si +0.59"], "dipole_D": 0.63, "symmetry_number": 3}}, "reaction_enthalpy_at_298_K_kJ_mol": {"ωB97M-V": 52.1, "PW6B95-D3(BJ)": 58.6, "PBE0-D3(BJ)": 55.5, "r²SCAN-D4": 54.2, "CCSD(T)": 69.0, "range": "16.9 kJ/mol, 29% of their mean size", "signs": "agree"}, "of_which_zero_point_kJ_mol": -1.1, "reaction_entropy_at_298_K_J_mol_K": 18.3, "ωB97M-V_reaction_free_energy_at_1_bar_kJ_mol": {"100 °C": 45.2, "200 °C": 43.2, "300 °C": 41.2, "400 °C": 39.2}, "paths": [{"whole_spin": "singlet", "tries": 192, "path": "The lowest found. A lower one may exist.", "stages": [{"saddle_between": "the reactants' complex and the products' complex, by descents in DFT", "imaginary_mode_cm-1": "43i", "enthalpy_over_the_free_reactants_at_298_K_kJ_mol": {"ωB97M-V": 97.4, "PW6B95-D3(BJ)": 99.4, "PBE0-D3(BJ)": 103.0, "r²SCAN-D4": 98.7, "CCSD(T)": 109.1, "range": "11.7 kJ/mol, 12% of their mean size", "signs": "agree"}, "of_which_zero_point_kJ_mol": 2.0, "entropy_at_298_K_J_mol_K": -164.3, "parting": ["Mo–Cl 2.43 Å, order 0.65", "Si–F 1.74 Å, order 0.74"], "forming": ["Mo–F 2.19 Å, order 0.25", "Si–Cl 2.30 Å, order 0.65"], "charge_on_the_first_reactants_atoms_e": 0.19, "structure_Å": "Mo 0.00 0.00 0.00; Cl -1.99 0.66 0.82; Cl 0.84 -1.58 -1.64; O 0.62 -0.90 1.24; O 0.98 1.32 -0.11; F -1.08 0.11 -1.91; Si -0.44 -0.69 -3.32; F 0.32 -1.76 -4.23; F 0.16 0.66 -3.89; F -1.92 -1.07 -3.74"}]}], "rates": {"°C": [100, 200, 300, 400], "log10_rate_constant_cm3_per_molecule_and_s": {"ωB97M-V": [-28.7, -25.8, -23.8, -22.4], "PW6B95-D3(BJ)": [-29.0, -26.0, -24.0, -22.5], "PBE0-D3(BJ)": [-29.5, -26.4, -24.3, -22.8], "r²SCAN-D4": [-28.9, -25.9, -23.9, -22.5], "CCSD(T)": [-30.4, -27.0, -24.9, -23.3], "range": [1.7, 1.2, 1.1, 0.9]}, "ωB97M-V_log10_chance_per_collision": [-19.2, -16.2, -14.3, -12.9], "ωB97M-V_limited_at_300_°C_by": "a saddle", "ωB97M-V_tunnelling_factor_at_the_highest_saddle": [1.0, 1.0, 1.0, 1.0]}, "run_times": ["search over shapes, conformers and spins, with the learned potential OrbMol-v2, 4 runs (5 atoms): 17 to 24 s each on 4 vCPUs (AMD EPYC).", "ωB97X-D3(BJ) relaxations and vibrations, and single points in four functionals, in PySCF, 4 runs (5 atoms): 58 to 182 s each on 8 vCPUs (AMD EPYC, Intel Xeon).", "search for a reaction's path, with the learned potential OrbMol-v2, 2 runs (10 atoms): 296 to 591 s each on 16 vCPUs (AMD EPYC).", "ωB97X-D3(BJ) saddle search and vibrations, and single points in four functionals, in PySCF (10 atoms): 2,981 s on 16 vCPUs (AMD EPYC).", "CCSD(T) in a triple-zeta basis, and MP2 in that and a quadruple-zeta one, in PySCF (10 atoms): 2,794 s on 32 vCPUs (AMD EPYC).", "CCSD(T) in a triple-zeta basis, and MP2 in that and a quadruple-zeta one, in PySCF, 4 runs (5 atoms): 86 to 304 s each on 8 vCPUs (AMD EPYC)."]}